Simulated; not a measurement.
{"step": "CH3C(CH2)CHC(CH3)CH2O* + O* → CH3C(CH)CHC(CH3)CH2O* + OH*", "face": "Ru(10-11)", "method": "r²SCAN+rVV10 single points in two plane-wave PAW programs, our DFT code and VASP 6.6.1 (at 600 eV, mostly on its GW or hard potentials, with real-space projectors and from a rough start in RPBE), on a saddle and the minima on its two sides, as rev-vdW-DF2 made them from a learned potential's path. They share the slab of 56 atoms, the k-mesh and the smearing. Both values are without spin, so that they can be compared. rev-vdW-DF2 found no moment at the saddle, though r²SCAN may have a lower, magnetic state. The minima needn't be the lowest states of the reactants and products, and a star marks what is adsorbed. This tests the programs, and says nothing of the functional's own error.", "bonded": {"before": "C to 2 Ru (×2); C to 1 Ru (×2); O to 2 Ru; O to 3 Ru", "top": "C to 2 Ru (×2); C to 1 Ru (×2); O to 2 Ru (×2)", "after": "C to 3 Ru (×2); C to 1 Ru (×2); H to 1 Ru; O to 2 Ru (×2)"}, "top_above_the_minimum_before_it_eV": {"our DFT code": 1.468, "VASP": 1.463, "difference": "0.005 eV, 0.3% of their mean size"}, "top_above_the_minimum_after_it_eV": {"our DFT code": 1.054, "VASP": 1.05, "difference": "0.004 eV, 0.4% of their mean size"}, "run_times": ["r²SCAN+rVV10 single point on a slab in our DFT code, with a search for lower electronic states, 3 runs (76 atoms): 200 to 335 s each on 16 vCPUs (Intel Xeon)."]}